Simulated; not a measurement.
{"property": "local vibrational modes of a defect", "host": "β-Ga₂O₃", "formula": "Ga2O3", "defect": "Mg on a site of Ga paired with S on a site of O", "symbol": "Mg_Ga–S_O", "charge": "+3", "space_group_of_the_host": "C2/m", "series": ["Local modes of S on a site of O paired with another defect, in β-Ga₂O₃", "Local modes of Mg_Ga–S_O in β-Ga₂O₃, by charge", "Local modes of Mg_Ga–S_O(+3) across hosts"], "method": "Every value is calculated by DFT, and not measured, in the plane-wave PAW program VASP 6.6.1, and is in the meta-GGA r²SCAN unless it's under another method's name. The cell has 80 sites, on the lattice of r²SCAN in our DFT code, with one mean-value k-point, a cutoff of 500 eV and the PAW files Ga_d_GW, Mg, O_GW_new and S_GW. Its charge has a uniform background, and its forces no correction for that. Each run began with a rough one in PBEsol, from neutral atoms, whose mismatch in charge can set off a BRMIX warning there. The form and spin that it starts from were the lowest at this charge in HSE06, in a search of many sites, shapes and spins in our DFT code, on an earlier build, in which this charge is stable for some Fermi levels. That leaves out states whose carrier spreads into the host's bands. Such a search misses a lower form in about 4% of cases. r²SCAN relaxed that start, and moved the light atom (S#1) by ±0.02 Å along three axes. The other force constants began as the perfect supercell's in r²SCAN, with guessed springs for new bonds. Those that a local mode needs were then calculated, by further moves along it, until at least 95% of it lay along calculated moves. That analysis is by our own code. To compare methods, the screened hybrid HSE06 and the GGAs PBEsol and RPBE were each set to relax the defect in that cell, and to move it there along the highest of those modes, up to three (only the highest of a degenerate set), allowing for a small change in their shape. All keep that one lattice. Each method's own would change its values. There is no dispersion term, spin–orbit coupling, temperature or zero-point expansion of the lattice.", "lab_check": "For modes of heavier atoms, r²SCAN passed a check against 45 measured lines in semiconductors, with none in an oxide. It found no mode for one. Its harmonic values of the rest were 2.0% off on average and 9% at worst, and its changes between defects in one host were 8% off, with the right sign in 269 of the 270 that were over 3%. HSE06 was about 2% off, and PBEsol and RPBE 3 to 4% too low. Over both H and heavier atoms, 45 isotope shifts were 4.6% off. Most of the measured lines were read in abstracts, reviews and tables, and no mode in a gap of the host's bands was among them.", "known_error": "In 95 defects in oxides, nitrides and other crystals with wide gaps, a cell of about twice this size changed local modes by 0.5% on average and 2.6% at most, but for one that relaxed otherwise. A 2×2×2 k-mesh changed those of about 120 defects by 0.2% on average and 3% at most. Harder PAW files at 950 eV changed 115 defects' modes by 0.5% on average and 7% at most. Moving every atom changed three defects' by at most 0.2%. A mode near a band's edge can count as local in one cell and not in another, and one can be missed if it's weakly localised, above all in a gap, or if it lies mostly on a displaced neighbour. Under 1,000 cm⁻¹ HSE06's values, which come from its forces, are now and then rough. ", "definitions": "A local mode here lies outside the perfect crystal's phonon bands (over 1% above their top, or in a gap and 2.5% clear of them), and has at least 30% of its kinetic energy on the light atoms and their neighbours. The defect's other atoms may have modes of their own, which are given apart, and only where they were calculated and lie over 2% above the bands. The point group is that of the atoms within about 3 Å of the defect, to 0.05 Å. Modes that it makes degenerate are given as one, at their mean, since the cell's shape and its k-points can split them, and can lower the point group too. Wavenumbers are harmonic unless they're called anharmonic, and are for each element's commonest isotope. Whether a mode shows in infrared absorption or Raman scattering isn't calculated. A light atom's force constants and own wavenumbers are with every other atom held, along its three principal axes, and aren't lines of a spectrum. Its quartiles are those of the wavenumbers among which its kinetic energy along that axis is shared once all atoms move. Inside the host's bands these are rough, since they rest mostly on the perfect crystal's force constants, and are no sharp lines. A small v is a vacancy.", "structure_in_r²SCAN": {"shape": "One Mg lies 0.43 Å from a 6-fold site of Ga, with 5 O at 1.93 to 2.17 Å and 1 S at 2.47 Å. One S lies between the sites, with 2 O at 1.60 Å, 1 Ga at 2.37 Å and 1 Mg at 2.47 Å. A 3-fold site of O is empty, 2.28 Å from the Mg and 1.33 Å from the S. Those two atoms are 2.47 Å apart. Of the host's other atoms, these have drawn apart: Ga–O from 1.94 to 2.54 Å and Ga–O from 1.94 to 2.84 Å.", "point_group": "C1", "atoms_Å": {"S#1": "0.000 0.000 0.000", "O#2": "1.534 0.262 -0.384", "O#3": "-0.540 1.494 0.228", "Ga#4": "-1.278 -0.934 -1.767", "Mg#5": "-1.167 0.584 2.102"}, "largest_force_left_eV/Å": 0.005}, "electrons_in_r²SCAN": {"net_spin_μB": 0, "least_gap_within_one_spin_at_the_k_point_eV": 3.5, "energies_of_other_net_spins_above_it_unrelaxed_eV": {"2 μB": 3.24}}, "top_of_the_host's_phonon_bands_in_r²SCAN": "809 cm⁻¹, from the force constants of a perfect cell of 170 sites. Those lack the long-range field of the longest longitudinal optical waves, which may lie higher, or in a gap. Without that field a gap among the optical bands can also close, and a mode in it then isn't listed.", "local_modes": [{"r²SCAN_wavenumber_cm⁻¹": 847, "degeneracy": 1, "lies": "5% above the host's phonon bands, but so near them that the longest longitudinal optical waves, which the cell lacks, may reach it", "motion": "It mainly stretches O#2–S#1.", "shares_of_its_kinetic_energy": {"O#2": 0.53, "S#1": 0.29, "O#3": 0.09}, "moves_for_a_longest_of_1": {"S#1": "-0.44 -0.27 0.08", "O#2": "0.97 0.16 -0.19", "O#3": "-0.13 0.39 0.01", "Mg#5": "0.01 -0.03 -0.05"}, "changes_of_bonds_with_those_moves": {"S#1–O#2": 1.49, "S#1–O#3": 0.51, "S#1–Ga#4": -0.32, "S#1–Mg#5": -0.27}, "isotopes_in_r²SCAN": [{"change": "³⁴S in place of ³²S at S#1", "wavenumber_cm⁻¹": 840, "shift_cm⁻¹": -7.2}, {"change": "¹⁸O in place of ¹⁶O at O#2", "wavenumber_cm⁻¹": 821, "shift_cm⁻¹": -26.4}], "by_method_cm⁻¹": {"r²SCAN": 847, "HSE06": 895, "PBEsol": 829, "RPBE": 819}, "methods'_range_as_%_of_their_mean": 8.9}, {"r²SCAN_wavenumber_cm⁻¹": 836, "degeneracy": 1, "lies": "3% above the host's phonon bands, but so near them that the longest longitudinal optical waves, which the cell lacks, may reach it", "motion": "It mainly stretches O#3–S#1.", "shares_of_its_kinetic_energy": {"O#3": 0.47, "S#1": 0.3, "O#2": 0.03}, "moves_for_a_longest_of_1": {"S#1": "0.31 -0.46 -0.12", "O#2": "-0.26 -0.01 0.06", "O#3": "-0.36 0.93 0.06", "Mg#5": "-0.02 -0.05 0.06"}, "changes_of_bonds_with_those_moves": {"S#1–O#2": -0.51, "S#1–O#3": 1.54, "S#1–Ga#4": -0.12, "S#1–Mg#5": 0.4}, "isotopes_in_r²SCAN": [{"change": "³⁴S in place of ³²S at S#1", "wavenumber_cm⁻¹": 829, "shift_cm⁻¹": -7.2}, {"change": "¹⁸O in place of ¹⁶O at O#3", "no_value": "It then mixes with other modes, or no longer counts as local."}], "by_method_cm⁻¹": {"r²SCAN": 836, "HSE06": 883, "PBEsol": 821, "RPBE": 804}, "methods'_range_as_%_of_their_mean": 9.4}], "light_atoms_in_r²SCAN": [{"atom": "S#1", "neighbours_Å": {"O#2": 1.603, "O#3": 1.604, "Ga#4": 2.372, "Mg#5": 2.474}, "principal_axes": [{"axis": "0.97 -0.15 -0.20", "force_constant_eV/Å²": 35.6, "own_wavenumber_cm⁻¹": 550, "quartiles_cm⁻¹": [160, 320, 840]}, {"axis": "0.20 0.94 0.27", "force_constant_eV/Å²": 31.7, "own_wavenumber_cm⁻¹": 520, "quartiles_cm⁻¹": [140, 350, 840]}, {"axis": "0.15 -0.30 0.94", "force_constant_eV/Å²": 18.6, "own_wavenumber_cm⁻¹": 397, "quartiles_cm⁻¹": [300, 390, 460]}]}], "bonds_by_method_Å": {"mean from S#1 to O#2 and O#3": {"r²SCAN": 1.604, "HSE06": 1.587, "PBEsol": 1.61, "RPBE": 1.621}}, "host_crystal": {"primitive_cell_Å": ["0.0000 3.0398 0.0000", "-1.3888 0.0000 5.6410", "6.1283 -1.5199 0.0022"], "supercell_matrices": {"80 sites": [[-1, 1, -1], [2, 0, -1], [-3, -1, -1]]}}, "run_times": ["r²SCAN relaxation, force constants and local modes, in VASP, in the small cell (80 atoms): 3,052 s on 16 vCPUs (Intel Xeon).", "HSE06 relaxation and displacements, in VASP, in the small cell (80 atoms): 3,817 s on 32 vCPUs (Intel Xeon).", "PBEsol relaxation and displacements, in VASP, in the small cell (80 atoms): 527 s on 16 vCPUs (AMD EPYC).", "RPBE relaxation and displacements, in VASP, in the small cell (80 atoms): 643 s on 16 vCPUs (Intel Xeon).", "r²SCAN single point at another spin, in VASP, in the small cell (80 atoms): 329 s on 16 vCPUs (AMD EPYC)."]}